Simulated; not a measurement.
{"series": "Pairs of P on a site of Si with a defect on a site of C in 3C-SiC, at the charge 0", "what_changes": "the partner", "about": "These values are gathered from the members' own records, and the series may have further members that aren't given here. A pair of members is compared in the methods that have both. The methods disagree on it if two put it in opposite orders, each by more than any stated margin, and it's otherwise too close to tell if one is within that margin. Signs are counted likewise. A percentage is null where the mean size is within the margin. Agreement between methods doesn't show that they're right.", "quantities": [{"quantity": "the relaxation volume, in Å³", "methods_and_checks": ["Plane-wave PAW DFT, from supercells' stresses, with each method on its own lattice. Against measurements, and as a share of their mean size, HSE06 missed the volumes of 12 dopants in Si, Ge, GaAs and diamond by 20% on average, the pressure shifts of 16 levels in Si, Ge, GaAs and InP by 19%, and the traceless dipoles of 6 defects in Si and diamond by 26%, with every clear sign right. Most of those levels' shifts are largely the band's own. No other host was checked, and so no oxide or nitride."], "members": [{"member": "B on a site of C", "HSE06": 2.4, "DD-r²SCAN": 2.5, "r²SCAN": 2.5}, {"member": "a vacancy of C", "HSE06": -2.3, "DD-r²SCAN": -1.9, "r²SCAN": -1.9}], "agreement": {"margin": 0.7, "all methods": {"on_each_member's_sign": {"agree": 2, "disagree": 0}, "on_each_pair's_order": {"agree": 1, "disagree": 0}}, "DD-r²SCAN against HSE06": {"on_each_member's_sign": {"agree": 2, "disagree": 0}, "on_each_pair's_order": {"agree": 1, "disagree": 0}, "mean_difference": 0.25, "mean_absolute_difference_as_percent_of_the_mean_size": 10.6, "mean_absolute_difference_in_changes_between_members_as_percent_of_their_mean_size": 6.4}, "r²SCAN against HSE06": {"on_each_member's_sign": {"agree": 2, "disagree": 0}, "on_each_pair's_order": {"agree": 1, "disagree": 0}, "mean_difference": 0.25, "mean_absolute_difference_as_percent_of_the_mean_size": 10.6, "mean_absolute_difference_in_changes_between_members_as_percent_of_their_mean_size": 6.4}}}]}